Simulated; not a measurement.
{"reaction": "Ru(dmbd)(CO)2 + PH3 → RuH(dmbd)(PH2)(CO)2", "what": "Oxidative addition in the gas: the metal inserts into the P–H bond of PH3.", "abbreviations": {"dmbd": "2,3-dimethylbutadiene, C6H10"}, "about": "One reaction of two uncharged molecules in the gas. The first is a precursor for atomic layer or chemical vapour deposition, a fragment of one or the product of its earlier exchanges, and the other a co-reactant, etchant, by-product or radical that it may meet. Such reactions run where doses overlap, and are only analogues of those on a surface. The reaction was listed by rule, so the same pair may react faster in another way, and its molecules may never have been made. Each is taken as a monomer, though some, such as BH3 and many of Al's, dimerise. Formulas show which atoms are joined, and no multiple bonds.", "method": {"program": "PySCF 2.15.1, in Gaussian basis sets with density fitting. Elements beyond Kr have scalar-relativistic core potentials, and lighter ones no relativity.", "search": "The learned potential OrbMol-v2 searched each molecule's shapes, conformers and spins. It sought the path from random guesses with the bonds half made, and by drawing the free molecules together, and followed each saddle down on both sides. Isomers of one complex are taken to interconvert freely.", "structures": "The lowest few forms of each molecule and the lowest path's saddles were relaxed in ωB97X-D3(BJ), in def2-TZVP with def2-SVP on C and H. So were that path's intermediates, and the reactants' complex and the deepest one where the potential binds them by over 34 kJ/mol, in one whole spin. That functional also gave the harmonic vibrations (by finite differences), the dipoles, the Mayer bond orders and the Hirshfeld charges, whose free atoms are spherical, spin-restricted Hartree–Fock ones.", "energies": "Single points on those structures in def2-TZVPD, with no counterpoise correction. ωB97M-V is the main method, and each molecule has the spin that is lowest in it. Open shells are unrestricted, and so is a singlet saddle, pair's complex or molecule with a partly filled d shell, where ωB97X-D3(BJ) finds that lower. Those states were tested for stability only in that functional, from which the others start. The d⁰ molecules of Cr, Ru and Os were tested too, unless a doubt says otherwise, but are taken as open shells only where all four functionals prefer that by 8 kJ/mol or more, since exact exchange favours it. Other singlet molecules are restricted and untested. r²SCAN has no exact exchange, and usually puts barriers too low. Spin–orbit coupling is left out, but for the levels of free O, OH and halogen atoms, which are from separate first-order PBE0 runs in our DFT code.", "thermal_terms": "Ideal gases at 1 bar, of rigid rotors with unscaled harmonic vibrations, each in one conformer. The entropy of modes under about 100 cm⁻¹ is damped by Grimme's formula. All the methods share these terms.", "rates": "Transition-state theory from the free reactants over each saddle, with Eckart's tunnelling. That is in series with their meeting, as hard spheres 5 Å across, and with the products' parting, by detailed balance with such a meeting (or for a single product, with its falling apart at kT/h). They're forward rates, in the limit of high pressure, with any complex in a steady state. An error of 10 kJ/mol changes one eightfold at 300 °C. The shared entropies' error can be tenfold too, and isn't in the spread."}, "known_errors": ["Against measurements on small molecules, ωB97M-V missed three of our five marks. Its reaction enthalpies are off by 7 kJ/mol on average (8%) in 27 cases with no transition metal, which passed, and by 20 (24%) in 14 with one, which missed. Its 16 rates of abstraction are off threefold on average, which passed. Its 12 other rates are off twentyfold, and their changes between like cases by 106%, which missed. The worst are its only two of transition metals: Ti(NMe2)4 with NH3 is ten million times too slow, for no known reason, and Fe(CO)4 with H2, which changes spin, 20,000 times too fast. Its 20 activation energies are off by 7 kJ/mol (42%), which missed. In that order CCSD(T), which lacks that Ti case, is off by 6%, 16%, elevenfold, eightfold and 21%. Four more cases have no calculated rate. Nearly all the rates are of silanes and germanes, and none is of Mo, W, Ru, Rh or Ir, nor of an exchange between centres, a silylation, an addition to an oxo or a transfer of O.", "In 47 random cases with a rate, most of them small, a separate search from other random starts gave one over ten times higher in 1 (2%), by 300,000 times, and over ten times lower in 2.", "DFT refines only the potential's lowest saddle for a stage, unless that fails. "], "molecules": {"Ru(dmbd)(CO)2": {"spin": "singlet", "charges_e": ["Ru +0.30"], "dipole_D": 3.22, "symmetry_number": 1}, "PH3": {"spin": "singlet", "reacting_bonds": ["P–H 1.42 Å, order 0.98"], "charges_e": ["P +0.02"], "dipole_D": 0.72, "symmetry_number": 3}, "RuH(dmbd)(PH2)(CO)2": {"search": "This form is from a further search, which started from a like molecule's form. It's 20 kJ/mol under the first search's in ωB97M-V, from which the path was sought.", "spin": "singlet", "reacting_bonds": ["Ru–P 2.47 Å, order 0.84", "Ru–H 1.61 Å, order 0.75"], "charges_e": ["Ru +0.28"], "dipole_D": 4.14, "symmetry_number": 1}}, "the_parted_bond_in_the_product": "P–H 4.01 Å, order 0.02", "reaction_enthalpy_at_298_K_kJ_mol": {"ωB97M-V": -81.1, "PW6B95-D3(BJ)": -69.2, "PBE0-D3(BJ)": -80.6, "r²SCAN-D4": -78.7, "range": "11.9 kJ/mol, 15% of their mean size", "signs": "agree"}, "of_which_zero_point_kJ_mol": 9.1, "reaction_entropy_at_298_K_J_mol_K": -165.3, "ωB97M-V_reaction_free_energy_at_1_bar_kJ_mol": {"100 °C": -19.5, "200 °C": -3.2, "300 °C": 12.8, "400 °C": 28.6}, "paths": [{"whole_spin": "singlet", "tries": 192, "path": "The lowest found. A lower one may exist.", "stages": [{"no_barrier": "On the potential the free reactants can fall together into an intermediate with both the old and the new bonds with no barrier. ωB97X-D3(BJ) single points at 22 places on that approach, from +5 to -89 kJ/mol over those molecules in their lowest spins, show none over 4 kJ/mol, though one between two of them wouldn't show, and that functional and basis tend to bind more than ωB97M-V does."}, {"saddle_between": "an intermediate with both the old and the new bonds and the product, by descents in DFT", "imaginary_mode_cm-1": "226i", "enthalpy_over_the_free_reactants_at_298_K_kJ_mol": {"ωB97M-V": -45.8, "PW6B95-D3(BJ)": -34.8, "PBE0-D3(BJ)": -48.8, "r²SCAN-D4": -47.3, "range": "14.0 kJ/mol, 32% of their mean size", "signs": "agree"}, "of_which_zero_point_kJ_mol": 5.0, "entropy_at_298_K_J_mol_K": -163.6, "parting": ["P–H 2.10 Å, order 0.25"], "forming": ["Ru–P 2.45 Å, order 0.79", "Ru–H 1.60 Å, order 0.62"], "charge_on_the_first_reactants_atoms_e": 0.17, "structure_Å": "Ru 0.00 0.00 0.00; C -0.24 0.05 2.16; H 0.36 0.76 2.74; H -0.23 -0.97 2.57; C -1.43 0.56 1.54; C -1.93 1.95 1.82; H -2.71 1.93 2.60; H -2.36 2.43 0.93; H -1.11 2.59 2.19; C -2.08 -0.35 0.64; C -1.45 -1.61 0.40; H -1.03 -2.19 1.23; H -1.85 -2.21 -0.42; C -3.31 0.06 -0.14; H -4.20 -0.13 0.47; H -3.31 1.12 -0.43; H -3.40 -0.55 -1.06; C 1.24 1.44 0.02; O 1.99 2.30 0.07; C -0.63 0.51 -1.77; O -0.96 0.79 -2.83; P 1.32 -1.60 -1.30; H 2.12 -0.69 -2.06; H 1.16 -0.88 0.66; H 2.43 -1.96 -0.49"}], "lowest_complexes_found": [{"what": "the reactants' complex", "enthalpy_over_the_free_reactants_at_298_K_kJ_mol": {"ωB97M-V": -154.9, "PW6B95-D3(BJ)": -146.9, "PBE0-D3(BJ)": -162.5, "r²SCAN-D4": -157.7, "range": "15.6 kJ/mol, 10% of their mean size", "signs": "agree"}, "entropy_at_298_K_J_mol_K": -169.5, "parting": ["P–H 1.41 Å, order 0.93"], "forming": ["Ru–P 2.27 Å, order 0.84", "Ru–H 3.15 Å, order 0.00"], "charge_on_the_first_reactants_atoms_e": -0.13}, {"what": "an intermediate with both the old and the new bonds", "enthalpy_over_the_free_reactants_at_298_K_kJ_mol": {"ωB97M-V": -71.1, "PW6B95-D3(BJ)": -66.0, "PBE0-D3(BJ)": -78.4, "r²SCAN-D4": -75.5, "range": "12.4 kJ/mol, 17% of their mean size", "signs": "agree"}, "entropy_at_298_K_J_mol_K": -161.0, "parting": ["P–H 1.57 Å, order 0.60"], "forming": ["Ru–P 2.52 Å, order 0.53", "Ru–H 1.75 Å, order 0.33"], "charge_on_the_first_reactants_atoms_e": 0.03}]}], "rates": {"°C": [100, 200, 300, 400], "log10_rate_constant_cm3_per_molecule_and_s": {"ωB97M-V": [-9.5, -9.9, -10.5, -10.9], "PW6B95-D3(BJ)": [-10.2, -10.9, -11.4, -11.8], "PBE0-D3(BJ)": [-9.4, -9.7, -10.2, -10.7], "r²SCAN-D4": [-9.4, -9.8, -10.3, -10.8], "range": [0.8, 1.2, 1.2, 1.1]}, "ωB97M-V_log10_chance_per_collision": [-0.1, -0.5, -1.2, -1.7], "ωB97M-V_limited_at_300_°C_by": "a saddle", "ωB97M-V_tunnelling_factor_at_the_highest_saddle": [1.0, 1.0, 1.0, 1.0]}, "doubts": ["A single product has to lose its energy in collisions, so at a reactor's low pressure the rate can be far lower, or the product may fall apart in another way.", "Some of these results are doubtful; see the notes after them."], "notes_on_the_results": {"doubts": ["DFT didn't confirm the potential's lowest saddle for a stage of the singlet path, so the one given is from its next, which was up to 39 kJ/mol higher.", "Its highest saddle lies below the free reactants in electronic energy, where transition-state theory overstates the rate.", "At 100 °C and 1 bar a complex's free energy in ωB97M-V is 72 kJ/mol under both the free reactants' and the products'. So once collisions have cooled it the pair can be held there, and the products may come far more slowly than this rate, which counts only free reactants.", "The product's values are for its lowest isomer, whose new ligands are 159° apart. The path may end in a higher isomer that has them side by side, and no way between the two was sought."]}, "run_times": ["search over shapes, conformers and spins, with the learned potential OrbMol-v2, 2 runs (4 to 21 atoms): 14 to 119 s each on 4 vCPUs (AMD EPYC, Intel Xeon).", "ωB97X-D3(BJ) relaxations and vibrations, and single points in four functionals, in PySCF (21 atoms): 2,797 s on 8 vCPUs (AMD EPYC).", "ωB97X-D3(BJ) relaxations and vibrations, and single points in four functionals, in PySCF (4 atoms): 21 s on 4 vCPUs (AMD EPYC).", "search over shapes, conformers and spins, with the learned potential OrbMol-v2 (25 atoms): 201 s on 16 vCPUs (AMD EPYC).", "ωB97X-D3(BJ) relaxations and vibrations, and single points in four functionals, in PySCF, 3 runs (25 atoms): 2,345 to 4,951 s each on 16 vCPUs (AMD EPYC, Intel Xeon).", "search for a reaction's path, with the learned potential OrbMol-v2, 2 runs (25 atoms): 1,139 to 1,351 s each on 16 vCPUs (AMD EPYC).", "ωB97X-D3(BJ) single points along a path, in PySCF (25 atoms): 1,133 s on 16 vCPUs (AMD EPYC).", "ωB97X-D3(BJ) saddle search and vibrations, and single points in four functionals, in PySCF (25 atoms): 12,771 s on 16 vCPUs (AMD EPYC).", "ωB97X-D3(BJ) relaxation of a complex, its vibrations, and single points in four functionals, in PySCF, 2 runs (25 atoms): 2,572 to 2,632 s each on 16 vCPUs (AMD EPYC, Intel Xeon)."]}